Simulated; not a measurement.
{"formula": "Ba3Ge4P6", "space_group": "P2_1/m", "property": "band gap", "method": {"name": "HSE06, without phonons or spin–orbit coupling, but for the values that name the coupling", "program": "dft", "known_error": "In our tests on 150 semiconductors to which it gave 1 to 4 eV, HSE06 missed the measured gap by 0.3 eV on average, and was up to about 1 eV too narrow in ionic ones."}, "notes": ["Coordinates of k are in the reciprocal axes of the conventional cell."], "values": {"band_gap_eV": 1.12, "gap_type": "direct", "valence_top_at": "zone-boundary point k = (0, 0, 0.5)", "conduction_bottom_at": "zone-boundary point k = (0, 0, 0.5)", "least_direct_gap_eV": 1.12, "band_gap_with_spin_orbit_eV": 1.12}, "structure": {"cell": {"a": 7.689, "b": 7.358, "c": 11.734, "beta": 99.46}, "sites": [["Ba", "2e", 0.0029, 0.25, 0.0135], ["Ba", "2e", 0.4131, 0.25, 0.6491], ["Ba", "2e", 0.9072, 0.25, 0.6364], ["Ge", "2e", 0.3203, 0.25, 0.301], ["Ge", "2e", 0.8303, 0.25, 0.3018], ["Ge", "4f", 0.4763, 0.5745, 0.9063], ["P", "2e", 0.1068, 0.25, 0.4228], ["P", "2e", 0.6035, 0.25, 0.4187], ["P", "4f", 0.197, 0.007, 0.816], ["P", "4f", 0.2888, 0.5067, 0.1832]], "relaxed_in": "r²SCAN+rVV10", "starting_structure": "a guess, made by putting other elements into another crystal's structure, and relaxing or resizing it with learned potentials"}, "ground_state": {"method": "r²SCAN+rVV10", "program": "dft", "energy_above_hull_meV_per_atom": 13, "band_gap_eV": 0.71, "magnetic_order": "none"}, "notes_on_the_results": {"notes": ["Spin–orbit coupling doesn't change the gap in r²SCAN on this structure, and so is taken not to change HSE06's."]}, "run_times": {"this_property": ["HSE06 single point with band energies (26 atoms, 24 k-points, bands at 5 k-points): 52 s on 32 vCPUs (AMD EPYC).", "r²SCAN single point (26 atoms, 18 k-points): 18 s on 4 vCPUs (AMD EPYC).", "r²SCAN single point (26 atoms, 60 k-points): 18 s on 16 vCPUs (AMD EPYC).", "r²SCAN single point with band energies, 2 runs (26 atoms, 36 k-points): 15 s (bands at 24 k-points) and 37 s (bands at 96 k-points) on 16 vCPUs (AMD EPYC).", "r²SCAN+SOC single point with band energies (26 atoms, 24 k-points, with a search for the band edges over many further k-points): 44 s on 16 vCPUs (AMD EPYC).", "Together these used 59 vCPU-minutes.", "Of these, the runs added for a study of the band edges with spin–orbit coupling (methods run: r²SCAN, r²SCAN+SOC) used 32 vCPU-minutes.", "A calculation may also rest on runs that weren't added for it."]}}